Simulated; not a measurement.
{"material": "Fm-3m CeO₂(110) on P-3m1 Cs₂PtC₂(10-10)", "family": "junctions of semiconductors and insulators", "design": {"substrate": "Cs2PtC2", "film": "CeO2", "fit": 1}, "method": "One abrupt interface between two stoichiometric slabs in vacuum, at 0 K, with the film strained to the substrate. Indices are on the axes of each space group's standard setting. Each crystal was relaxed beforehand in r²SCAN+rVV10 in VASP. The learned potential PET-MAD ranked its faces and endings, and with D3 chose the arrangement, and but for magnetic metals and some other magnets set the film's thinning and inner displacements and each slab's far face, which DFT holds as they are. r²SCAN+rVV10 in our DFT code (PAW, 480 eV, dipole correction) relaxed up to 6 Å on each side of the interface, and the same atoms of each slab alone, for up to three pairs of endings. The values are those of the pair with the highest work of separation less the cost of its two cuts, which is the potential's less what the bare slabs gain in DFT. Band edges are those of the unstrained bulk crystals in HSE06, plus any spin–orbit shift from r²SCAN in VASP, lined up by the atoms' potentials in each slab's middle, and followed to the interface along any field there.", "check_against_measurements": {"summary": "The valence offsets were compared with published measurements on 103 pairs, whatever face was measured, and the conduction offsets on 40, many of them derived from measured gaps. They were 0.91 and 0.93 eV off (root mean square). Half of the valence offsets were within 0.38 eV, but 19 missed by over 1 eV, and the worst by 3.9 eV. Sorted afterwards, those with a face that is said to be made neutral by a partly filled plane, or with a warning of a field, did no better than predicting no change, and those with a gap of over 6 eV were about 1.2 eV off. The work and the dipole are unchecked. About a fifth of the library was added after this comparison: most of its magnets, ordered alloys and semimetals, every crystal of over 24 atoms, and those with Pr, Nd or a noble gas.", "properties": {"valence offset": {"bar": "missed, with a mean error in a change of 0.92 eV, against a bar of 0.35 and 1.76 for predicting no change", "least_change_taken_as_resolved": "0.95 eV"}, "conduction offset": {"bar": "missed, with a mean error in a change of 0.70 eV, against a bar of 0.35 and 1.42 for predicting no change", "least_change_taken_as_resolved": "0.95 eV"}}}, "warnings": ["Nothing tests how far the two crystals would react in time, or whether this interface could be grown. Other faces, endings or oxygen contents can give very different values."], "caution": "Some of these results are doubtful; see the notes after them.", "substrate": {"formula": "Cs2PtC2", "space_group": "P-3m1", "lattice_lengths_A": [5.638, 5.638, 5.199], "face": "(10-10)", "cells_in_the_ending": 1, "outer_planes_before_relaxing": "Cs, PtC₂ at 1.6 Å", "on_the_relaxed_bare_face": "each element's outermost atom lies at a depth of 0.0 Å for Cs, 1.5 Å for C and 1.5 Å for Pt", "hse06_gap_eV": 1.51, "r2scan_rvv10_gap_without_spin_orbit_coupling_eV": 1.31, "spin_orbit_coupling_included": true, "bare_ionisation_energy_eV": 1.83, "bare_electron_affinity_eV": 0.32}, "film": {"formula": "CeO2", "space_group": "Fm-3m", "lattice_lengths_A": [5.422, 5.422, 5.422], "face": "(110)", "cells_in_the_ending": 1, "outer_planes_before_relaxing": "CeO₂, CeO₂ at 1.9 Å", "on_the_relaxed_bare_face": "each element's outermost atom lies at a depth of 0.0 Å for O and 0.1 Å for Ce", "note": "The lattice lengths are the unstrained crystal's, and the bare levels the strained film's.", "hse06_gap_eV": 3.48, "r2scan_rvv10_gap_without_spin_orbit_coupling_eV": 2.23, "spin_orbit_coupling_included": true, "bare_ionisation_energy_eV": 5.86, "bare_electron_affinity_eV": 2.38}, "fit": "3 cells of CeO₂(110) on 2 of Cs₂PtC₂(10-10), with [001] along [0001], in 58.6 Å² and 140 atoms; the film is strained by −2.0% and −4.1% in the plane and +2.9% along its normal", "values": {"valence_offset_eV": -2.75, "conduction_offset_eV": -0.79, "work_of_separation_J_per_m2": 0.54, "shortest_distance_across_A": 2.88, "interface_dipole_eV": 1.27, "alignment": "staggered (type II), with the lower conduction edge in CeO₂ and the higher valence edge in Cs₂PtC₂"}, "standard_errors": {"valence_offset_eV": 0.2, "conduction_offset_eV": 0.2, "interface_dipole_eV": 0.2}, "definitions": {"valence_offset_eV": "The film's valence edge less the substrate's.", "conduction_offset_eV": "The film's conduction edge less the substrate's.", "work_of_separation_J_per_m2": "The energy to part the interface into two relaxed slabs, with the film still strained.", "shortest_distance_across_A": "The shortest distance between an atom of the substrate and one of the film.", "interface_dipole_eV": "How far joining raises the film's levels against the substrate's, from where a common vacuum level puts them.", "standard_errors": "Rough allowances for tied endings, a field in a slab, charge in r²SCAN's bands or a semimetal's gap on the k-mesh. They aren't statistical, and leave out the method's own error."}, "search": ["the learned potential PET-MAD, with D3's dispersion, relaxed 32 placings, and has a work of separation of 0.67 J/m² for this one", "Cs₂PtC₂ ends, before relaxing and in one cell of its face, in Cs, PtC₂ at 1.6 Å", "CeO₂ ends, before relaxing and in one cell of its face, in CeO₂, CeO₂ at 1.9 Å"], "other_endings": [], "bonding": "shortest distance across 2.88 Å (O–Cs, the film's atom first); contacts within 1.17 times their covalent radii and 0.7 Å of both atoms' shortest: O–Cs 6.8 per nm² at 2.88–2.93 Å, Ce–Pt 1.7 per nm² at 3.61 Å", "structure": {"cell_A": [[5.199, 0.0, 0.0], [0.0, 11.276, 0.0], [0.0, 0.0, 56.0]], "symbols": "Cs Pt C C Cs Cs Pt C C Cs Cs Pt C C Cs Cs Pt C C Cs Cs Pt C C Cs Cs Pt C C Cs Cs Pt C C Cs Cs Pt C C Cs Cs Pt C C Cs Cs Pt C C Cs Ce O O Ce O O Ce O O Ce O O Ce O O Ce O O Ce O O Ce O O Ce O O Ce O O Ce O O Ce O O Ce O O Ce O O Ce O O Ce O O Ce O O Ce O O Ce O O Ce O O Ce O O Ce O O Ce O O Ce O O Ce O O Ce O O Ce O O Ce O O Ce O O Ce O O", "substrate_atoms": 50, "positions_from_the_learned_potential_A": [[3.61, 2.84, 6.69], [0.29, 0.01, 8.25], [3.52, 0.01, 8.28], [2.26, 0.01, 8.26], [1.43, 2.82, 9.93], [3.76, 5.64, 11.5], [0.0, 2.82, 13.13], [3.23, 2.82, 13.13], [1.96, 2.82, 13.13], [1.44, 0.0, 14.76], [3.76, 2.82, 16.38], [0.0, 0.0, 18.01], [3.23, 0.0, 18.01], [1.96, 0.0, 18.01], [1.44, 2.82, 19.64], [3.76, 5.64, 21.27], [0.0, 2.82, 22.9], [3.23, 2.82, 22.9], [1.96, 2.82, 22.9], [1.41, 11.27, 24.65], [3.82, 2.79, 26.17], [4.71, 0.0, 27.99], [2.74, 0.01, 27.93], [1.47, 0.01, 27.92], [1.63, 2.88, 29.31], [3.61, 8.48, 6.69], [0.29, 5.65, 8.25], [3.52, 5.65, 8.28], [2.26, 5.65, 8.26], [1.43, 8.46, 9.93], [3.76, 11.28, 11.5], [0.0, 8.46, 13.13], [3.23, 8.46, 13.13], [1.96, 8.46, 13.13], [1.44, 5.64, 14.76], [3.76, 8.46, 16.38], [0.0, 5.64, 18.01], [3.23, 5.64, 18.01], [1.96, 5.64, 18.01], [1.44, 8.46, 19.64], [3.76, 11.28, 21.27], [0.0, 8.46, 22.9], [3.23, 8.46, 22.9], [1.96, 8.46, 22.9], [1.46, 5.63, 24.52], [3.85, 8.48, 26.17], [4.86, 5.63, 27.69], [2.9, 5.63, 27.67], [1.63, 5.63, 27.64], [1.63, 8.4, 29.26], [1.68, 5.55, 49.21], [2.95, 3.67, 49.31], [0.41, 7.43, 49.31], [4.28, 3.67, 47.46], [0.39, 5.55, 47.38], [2.96, 5.55, 47.38], [1.68, 5.55, 45.38], [2.99, 3.67, 45.41], [0.37, 3.67, 45.41], [4.28, 7.43, 43.45], [0.39, 5.55, 43.45], [2.97, 5.55, 43.45], [1.68, 5.55, 41.48], [2.99, 7.43, 41.48], [0.37, 3.67, 41.48], [4.28, 3.67, 39.5], [0.39, 5.55, 39.5], [2.97, 5.55, 39.5], [1.68, 5.55, 37.53], [2.99, 3.67, 37.53], [0.37, 7.43, 37.53], [4.28, 3.66, 35.62], [0.38, 5.55, 35.57], [2.97, 5.55, 35.57], [1.68, 5.56, 33.58], [2.99, 3.67, 33.62], [0.36, 3.67, 33.62], [4.28, 3.71, 31.83], [0.36, 5.54, 31.69], [3.0, 5.55, 31.69], [1.68, 9.31, 49.21], [2.95, 7.42, 49.31], [0.41, 11.19, 49.31], [4.28, 7.43, 47.46], [0.39, 9.31, 47.38], [2.96, 9.31, 47.38], [1.68, 9.31, 45.38], [2.99, 7.43, 45.41], [0.37, 7.43, 45.41], [4.28, 11.19, 43.45], [0.39, 9.31, 43.45], [2.97, 9.31, 43.45], [1.68, 9.31, 41.48], [2.99, 11.19, 41.48], [0.37, 7.43, 41.48], [4.28, 7.43, 39.5], [0.39, 9.31, 39.5], [2.97, 9.31, 39.5], [1.68, 9.31, 37.53], [2.99, 7.43, 37.53], [0.37, 11.19, 37.53], [4.28, 7.44, 35.61], [0.39, 9.32, 35.56], [2.97, 9.32, 35.56], [1.68, 9.34, 33.52], [2.99, 7.43, 33.61], [0.36, 7.43, 33.61], [4.28, 7.4, 31.81], [0.35, 9.29, 31.65], [3.01, 9.29, 31.63], [1.68, 1.79, 49.21], [2.95, 11.18, 49.31], [0.41, 3.67, 49.31], [4.28, 11.19, 47.46], [0.39, 1.79, 47.38], [2.96, 1.79, 47.38], [1.68, 1.8, 45.38], [2.99, 11.19, 45.41], [0.37, 11.19, 45.41], [4.28, 3.67, 43.45], [0.39, 1.79, 43.45], [2.97, 1.79, 43.45], [1.68, 1.79, 41.48], [2.99, 3.67, 41.48], [0.37, 11.19, 41.48], [4.28, 11.19, 39.5], [0.39, 1.79, 39.5], [2.97, 1.79, 39.5], [1.68, 1.79, 37.53], [2.99, 11.19, 37.53], [0.37, 3.67, 37.53], [4.28, 11.19, 35.59], [0.39, 1.78, 35.56], [2.97, 1.78, 35.56], [1.68, 1.77, 33.53], [3.0, 11.19, 33.55], [0.36, 11.19, 33.56], [4.28, 11.2, 31.66], [0.35, 1.81, 31.66], [3.01, 1.81, 31.64]], "relaxed_positions_A": [[3.61, 2.84, 6.69], [0.29, 0.01, 8.25], [3.52, 0.01, 8.28], [2.26, 0.01, 8.26], [1.43, 2.82, 9.93], [3.76, 5.64, 11.5], [0.0, 2.82, 13.13], [3.23, 2.82, 13.13], [1.96, 2.82, 13.13], [1.44, 0.0, 14.76], [3.76, 2.82, 16.38], [0.0, 0.0, 18.01], [3.23, 0.0, 18.01], [1.96, 0.0, 18.01], [1.44, 2.82, 19.64], [3.76, 5.64, 21.27], [0.0, 2.82, 22.9], [3.23, 2.82, 22.9], [1.96, 2.82, 22.9], [1.41, 11.28, 24.62], [3.83, 2.79, 26.14], [4.74, 0.0, 28.04], [2.77, 0.0, 27.99], [1.5, 0.0, 27.97], [1.63, 2.87, 29.24], [3.61, 8.48, 6.69], [0.29, 5.65, 8.25], [3.52, 5.65, 8.28], [2.26, 5.65, 8.26], [1.43, 8.46, 9.93], [3.76, 11.28, 11.5], [0.0, 8.46, 13.13], [3.23, 8.46, 13.13], [1.96, 8.46, 13.13], [1.44, 5.64, 14.76], [3.76, 8.46, 16.38], [0.0, 5.64, 18.01], [3.23, 5.64, 18.01], [1.96, 5.64, 18.01], [1.44, 8.46, 19.64], [3.76, 11.28, 21.27], [0.0, 8.46, 22.9], [3.23, 8.46, 22.9], [1.96, 8.46, 22.9], [1.46, 5.64, 24.49], [3.85, 8.48, 26.14], [4.86, 5.63, 27.69], [2.9, 5.63, 27.67], [1.63, 5.63, 27.65], [1.62, 8.41, 29.2], [1.67, 5.55, 49.21], [2.94, 3.67, 49.31], [0.41, 7.43, 49.31], [4.27, 3.67, 47.46], [0.39, 5.55, 47.38], [2.95, 5.55, 47.38], [1.67, 5.55, 45.38], [2.98, 3.67, 45.41], [0.36, 3.67, 45.41], [4.27, 7.43, 43.45], [0.39, 5.55, 43.45], [2.96, 5.55, 43.45], [1.67, 5.55, 41.48], [2.98, 7.43, 41.48], [0.36, 3.67, 41.48], [4.27, 3.67, 39.5], [0.39, 5.55, 39.5], [2.96, 5.55, 39.5], [1.67, 5.55, 37.53], [2.98, 3.67, 37.53], [0.36, 7.43, 37.53], [4.27, 3.66, 35.59], [0.38, 5.55, 35.56], [2.97, 5.55, 35.56], [1.67, 5.55, 33.57], [2.99, 3.67, 33.6], [0.36, 3.67, 33.61], [4.27, 3.71, 31.79], [0.35, 5.55, 31.67], [2.99, 5.55, 31.67], [1.67, 9.31, 49.21], [2.94, 7.42, 49.31], [0.41, 11.19, 49.31], [4.27, 7.43, 47.46], [0.39, 9.31, 47.38], [2.95, 9.31, 47.38], [1.67, 9.31, 45.38], [2.98, 7.43, 45.41], [0.36, 7.43, 45.41], [4.27, 11.19, 43.45], [0.39, 9.31, 43.45], [2.96, 9.31, 43.45], [1.67, 9.31, 41.48], [2.98, 11.19, 41.48], [0.36, 7.43, 41.48], [4.27, 7.43, 39.5], [0.39, 9.31, 39.5], [2.96, 9.31, 39.5], [1.67, 9.31, 37.53], [2.98, 7.43, 37.53], [0.36, 11.19, 37.53], [4.27, 7.44, 35.59], [0.39, 9.32, 35.55], [2.96, 9.32, 35.55], [1.67, 9.33, 33.5], [2.99, 7.44, 33.6], [0.36, 7.43, 33.6], [4.27, 7.39, 31.78], [0.34, 9.29, 31.62], [3.0, 9.28, 31.6], [1.67, 1.79, 49.21], [2.94, 11.18, 49.31], [0.41, 3.67, 49.31], [4.27, 11.19, 47.46], [0.39, 1.79, 47.38], [2.95, 1.79, 47.38], [1.67, 1.8, 45.38], [2.98, 11.19, 45.41], [0.36, 11.19, 45.41], [4.27, 3.67, 43.45], [0.39, 1.79, 43.45], [2.96, 1.79, 43.45], [1.67, 1.79, 41.48], [2.98, 3.67, 41.48], [0.36, 11.19, 41.48], [4.27, 11.19, 39.5], [0.39, 1.79, 39.5], [2.96, 1.79, 39.5], [1.67, 1.79, 37.53], [2.98, 11.19, 37.53], [0.36, 3.67, 37.53], [4.27, 11.19, 35.56], [0.39, 1.78, 35.55], [2.96, 1.78, 35.55], [1.67, 1.77, 33.51], [3.0, 11.19, 33.52], [0.35, 11.19, 33.53], [4.27, 11.2, 31.62], [0.34, 1.82, 31.63], [3.0, 1.83, 31.61]], "largest_force_eV_per_A": 0.025}, "notes_on_the_results": {"warnings": ["In r²SCAN's narrower gaps the two crystals' bands overlap, so charge that passes between them may make the offsets too small."]}, "run_times": ["structure search with the learned potential PET-MAD and D3 (140 atoms): 324 s on 16 vCPUs (AMD EPYC).", "r²SCAN+rVV10 potentials and edges of a bulk crystal in our DFT code (5 atoms): 6 s on 16 vCPUs (AMD EPYC).", "HSE06 band edges of a bulk crystal in our DFT code (5 atoms): 8 s on 16 vCPUs (AMD EPYC).", "r²SCAN+rVV10 potentials and edges of a bulk crystal in our DFT code (3 atoms): 14 s on 16 vCPUs (AMD EPYC).", "HSE06 band edges of a bulk crystal in our DFT code (3 atoms): 74 s on 16 vCPUs (AMD EPYC).", "r²SCAN+rVV10 relaxation of a slab in our DFT code, 2 runs (90 to 140 atoms): 1,189 to 9,387 s each on 16 vCPUs (AMD EPYC, Intel Xeon).", "r²SCAN+rVV10 single point of a slab in our DFT code, 2 runs (90 to 140 atoms): 203 to 2,328 s each on 16 vCPUs (AMD EPYC).", "r²SCAN+rVV10 relaxation of a slab in our DFT code (50 atoms): 74 s on 16 vCPUs (Intel Xeon).", "r²SCAN+rVV10 single point of a slab in our DFT code (50 atoms): 26 s on 16 vCPUs (Intel Xeon)."]}